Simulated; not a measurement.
{"formula": "K2EuNb6Cl18", "space_group": "R-3", "property": "magnetic ground state among collinear orders", "method": {"name": "r²SCAN", "program": "dft", "known_error": "On compounds whose moments are Eu's in our tests, it told rightly whether a magnet has a net moment or is an antiferromagnet in 40 of 65, gave a net moment to 25 of the 51 antiferromagnets, and gave moments to all 6 that have no magnetic order. Its competing phases and elements may have used any of our builds. Put on one zero, their energies agreed within 0.13 meV per atom in nine of ten, but about one magnetic run in fifty ended in another state."}, "notes": ["The moments are spins alone, and a site's is that within a sphere whose radius is about 0.4 of its atom's shortest bond.", "r²SCAN can make the volume of a compound of divalent Eu 5% too small.", "r²SCAN puts europium's filled 4f states too high, so the real gap may be much wider than r²SCAN's."], "caution": "Some of these results are doubtful; see the notes after them.", "values": {"magnetic_order": "ferromagnetic", "kind_of_order_is_decided_in_this_method": false, "net_moment_μB_per_formula_unit": 6.98, "magnetisation_T": 0.12, "site_moments_μB": {"Eu": 6.78}, "list_of_orders": [{"order": "parallel spins", "energy_meV_per_magnetic_atom": 0}, {"order": "spins opposed in 2/3 of the Eu–Eu pairs at 9.38 Å and 2/3 at 10.23 Å", "energy_meV_per_magnetic_atom": 0.3}, {"order": "spins opposed in 2/3 of the Eu–Eu pairs at 9.38 Å and 1/3 at 10.23 Å", "energy_meV_per_magnetic_atom": 0.4}, {"order": "spins opposed in none of the Eu–Eu pairs at 9.38 Å and all at 10.23 Å", "energy_meV_per_magnetic_atom": 0.4}]}, "structure": {"cell": {"a": 9.377, "c": 26.037}, "sites": [["K", "6c", 0, 0, 0.2776], ["Eu", "3a", 0, 0, 0], ["Nb", "18f", 0.0315, 0.1935, 0.5457], ["Cl", "18f", 0.0403, 0.2702, 0.9376], ["Cl", "18f", 0.0371, 0.2272, 0.3912], ["Cl", "18f", 0.0686, 0.2478, 0.1668]], "relaxed_in": "r²SCAN", "starting_structure": "a guess, made by putting other elements into another crystal's structure, and relaxing or resizing it with learned potentials"}, "ground_state": {"method": "r²SCAN", "program": "dft", "energy_above_hull_meV_per_atom": 0}, "notes_on_the_results": {"notes": ["By their coarse meshes of k-points, the list's energies can be several meV off.", "The magnetic order is undecided, since the lowest states are too close to rank with confidence. One of them has opposed spins and no net moment, and the values are for another. The spins lie 9.4 Å or more apart and hardly couple, so they would be paramagnetic at all but the lowest temperatures.", "This is the lowest state found from 14 collinear starts. The list's distances and energies, per Eu, are from rougher runs with fewer k-points, on the structure relaxed from parallel spins. With the full k-points, and relaxed only where that promised a gain, the best other state lies 0.3 meV per Eu higher."]}}